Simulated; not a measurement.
{"formula": "Ba3Ge6O12N2", "space_group": "P-3", "property": "Bader charges", "method": {"name": "r²SCAN, with Bader's analysis of the density", "program": "our DFT code", "known_error": "In our tests on over 100 crystals, our DFT code's and VASP's mean charges of an element differed by 0.01 e in the median, and by about 0.3 e at most, in perchlorates, where our DFT code's match a calculation with all the electrons."}, "notes": ["A Bader charge is not an oxidation state: in a salt it's usually smaller, and in an alloy it also counts how the atoms share the space.", "Our own script averages the atoms' charges, and gives any maximum of the density on a bond between two like atoms of a non-metal or metalloid to those atoms.", "The remaining notes are on the crystal's structure and ground state.", "The gap in r²SCAN is typically 20 to 30% too narrow, by our tests."], "values": {"mean_charges_e": {"Ba": 1.68, "Ge": 2.37, "O": -1.32, "N": -1.69}, "mean_basin_volumes_Å3": {"Ba": 25.3, "Ge": 8.0, "O": 16.3, "N": 14.0}}, "structure": {"cell": {"a": 7.774, "c": 6.648}, "sites": [["Ba", "1a", 0, 0, 0], ["Ba", "2d", "1/3", "2/3", 0.1062], ["Ge", "6g", 0.1624, 0.4035, 0.6176], ["O", "6g", 0.0218, 0.3168, 0.3913], ["O", "6g", 0.0469, 0.3571, 0.8454], ["N", "2d", "1/3", "2/3", 0.5621]], "relaxed_in": "r²SCAN", "starting_structure": "a guess, made by putting other elements into another crystal's structure, and relaxing or resizing it with learned potentials"}, "ground_state": {"method": "r²SCAN", "program": "our DFT code", "energy_above_hull_meV_per_atom": 0, "magnetic_order": "none"}, "run_times": {"this_property": ["Our DFT code, r²SCAN single point with Bader charges (23 atoms, 150 k-points): 12 s on 16 vCPUs (AMD EPYC)."]}}